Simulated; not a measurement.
{"formula": "Ba3GaO4F", "space_group": "I4/mcm", "property": "orbital make-up of the electronic states", "method": {"name": "r²SCAN, with Löwdin's projections of the states", "program": "our DFT code", "known_error": "In our tests on 61 crystals, our DFT code and VASP agreed within 0.05 eV on a centre and 1 point on a share nine times in ten, but another choice of orbitals often changes a share by 10 to 60% of itself, and typically moves a centre by 0.1 eV, or by 0.3 for an early metal's d and 0.7 for a metal's p."}, "notes": ["Our DFT code projects the states on free atoms' orbitals, made orthogonal by Löwdin's method, and our own script averages over energy, so counts and shares are approximate.", "A shell's centre is the mean energy of the middle 80% of its filled states, over all its element's atoms, and its marks are the means around their 10% and 90% points. Its count includes its share of the bonds, so a formally empty shell has one too.", "What a shell has below the lowest energy that is counted, as in the 2s bands of N, O and F, is left out, so its count can be short.", "Energies are from the valence-band top, and states are counted down to −12 eV, or −17 for Ba 5p and Ga 4s. A shell may have gaps between its marks, so its centre is a mean and needn't be a level. Weight in a distant band can pull a mark far out, and the centre too.", "The shares of the highest filled and the lowest empty state are means over any states that are degenerate with them. Those within 0.3 eV can differ, since a flatter band nearby can outweigh that state.", "The rest of the states lies in shells that aren't named, such as most elements' outer s, or in no orbital, as between the atoms. At the lowest empty state it is so large that the named shells are a poor description. Most metals' empty p shells aren't projected on, so their neighbours' counts and shares take in part of that weight.", "The empty d shell of Ba is projected on for the shares, and not for the counts.", "The d shell of Ba is wide enough to take in part of the neighbours' states, so its weight in the filled states can be too high.", "These states are calculated without spin–orbit coupling, which would split Ba 5p.", "The remaining notes are on the crystal's structure and ground state.", "The gap in r²SCAN is typically 20 to 30% too narrow, by our tests."], "structure": {"cell": {"a": 7.231, "c": 11.728}, "sites": [["Ba", "4a", 0, 0, 0.25], ["Ba", "8h", 0.1687, 0.6687, 0], ["Ga", "4b", 0, 0.5, 0.25], ["O", "16l", 0.1413, 0.6413, 0.351], ["F", "4c", 0, 0, 0]], "relaxed_in": "r²SCAN", "starting_structure": "a guess, made by putting other elements into another crystal's structure, and relaxing or resizing it with learned potentials"}, "values": {"filled_shells": {"Ba 5p": {"electrons_per_atom": 5.9, "centre_eV": -10.87, "lower_mark_eV": -11.5, "upper_mark_eV": -9.6}, "Ga 4s": {"electrons_per_atom": 0.5, "centre_eV": -4.34, "lower_mark_eV": -5.6, "upper_mark_eV": -4.2}, "Ga 4p": {"electrons_per_atom": 0.8, "centre_eV": -2.25, "lower_mark_eV": -5.5, "upper_mark_eV": -1.8}, "O 2p": {"electrons_per_atom": 5.3, "centre_eV": -1.15, "lower_mark_eV": -3.1, "upper_mark_eV": -0.2}, "F 2p": {"electrons_per_atom": 5.8, "centre_eV": -4.27, "lower_mark_eV": -5.0, "upper_mark_eV": -3.9}}, "shares_within_0.3_eV_of_the_valence_band_top_percent": {"O 2p": 92, "Ba 5d": 3, "the rest": 4}, "shares_within_0.3_eV_of_the_conduction_band_bottom_percent": {"Ba 5d": 78, "O 2p": 6, "Ga 4p": 3, "Ga 4s": 1, "the rest": 13}, "shares_of_the_highest_filled_state_percent": {"O 2p": 96, "Ba 5d": 2, "the rest": 2}, "shares_of_the_lowest_empty_state_percent": {"Ba 5d": 10, "O 2p": 9, "Ga 4s": 6, "the rest": 76}}, "ground_state": {"method": "r²SCAN", "program": "our DFT code", "energy_above_hull_meV_per_atom": 0, "magnetic_order": "none"}, "notes_on_the_results": {"notes": ["The highest energy at which Ba 5p holds most of the states is −10.04 eV, and the next band begins 5.35 eV above that."]}, "run_times": {"this_property": ["Our DFT code, r²SCAN single point with density of states, 2 runs (18 atoms, 5×5×5 k-mesh, 10×10×10 k-mesh for the density of states): 28 to 58 s each on 16 vCPUs.", "Of these, the runs added for the analysis of the shells (methods run: r²SCAN) used 15 vCPU-minutes.", "Of these, the runs added for the analysis of the band edges (methods run: r²SCAN) used 7.5 vCPU-minutes.", "A calculation may also rest on runs that weren't added for it."]}}